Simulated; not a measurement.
{"material": "P-1 Te₃SeO₈(001) on Fd-3m Ge(110)", "family": "junctions of semiconductors and insulators", "design": {"substrate": "Ge", "film": "Te3SeO8", "fit": 1}, "method": "One abrupt interface between two stoichiometric slabs in vacuum, at 0 K, with the film strained to the substrate. Indices are on the axes of each space group's standard setting. Each crystal was relaxed beforehand in r²SCAN+rVV10 in VASP. The learned potential PET-MAD ranked its faces and endings, and with D3 chose the arrangement, and but for magnetic metals and some other magnets set the film's thinning and inner displacements and each slab's far face, which DFT holds as they are. r²SCAN+rVV10 in our DFT code (PAW, 480 eV, dipole correction) relaxed up to 6 Å on each side of the interface, and the same atoms of each slab alone, for up to three pairs of endings. The values are those of the pair with the highest work of separation less the cost of its two cuts, which is the potential's less what the bare slabs gain in DFT. Band edges are those of the unstrained bulk crystals in HSE06, plus any spin–orbit shift from r²SCAN in VASP, lined up by the atoms' potentials in each slab's middle, and followed to the interface along any field there.", "check_against_measurements": {"summary": "The valence offsets were compared with published measurements on 103 pairs, whatever face was measured, and the conduction offsets on 40, many of them derived from measured gaps. They were 0.91 and 0.93 eV off (root mean square). Half of the valence offsets were within 0.38 eV, but 19 missed by over 1 eV, and the worst by 3.9 eV. Sorted afterwards, those with a face that is said to be made neutral by a partly filled plane, or with a warning of a field, did no better than predicting no change, and those with a gap of over 6 eV were about 1.2 eV off. The work and the dipole are unchecked. About a fifth of the library was added after this comparison: most of its magnets, ordered alloys and semimetals, every crystal of over 24 atoms, and those with Pr, Nd or a noble gas.", "properties": {"valence offset": {"bar": "missed, with a mean error in a change of 0.92 eV, against a bar of 0.35 and 1.76 for predicting no change", "least_change_taken_as_resolved": "0.95 eV"}, "conduction offset": {"bar": "missed, with a mean error in a change of 0.70 eV, against a bar of 0.35 and 1.42 for predicting no change", "least_change_taken_as_resolved": "0.95 eV"}}}, "known_limit": "Our DFT code often warns that a k-mesh, which is shifted off Γ, lacks the crystal's symmetry. For 107 bulk crystals with that warning, the HSE06 gaps were within 0.1 eV of VASP's. Its effect on the slabs is untested.", "warnings": ["Nothing tests how far the two crystals would react in time, or whether this interface could be grown. Other faces, endings or oxygen contents can give very different values."], "caution": "Some of these results are doubtful; see the notes after them.", "substrate": {"formula": "Ge", "space_group": "Fd-3m", "lattice_lengths_A": [5.658, 5.658, 5.658], "face": "(110)", "cells_in_the_ending": 1, "outer_planes_before_relaxing": "Ge₂, Ge₂ at 2.0 Å", "hse06_gap_eV": 0.67, "r2scan_rvv10_gap_without_spin_orbit_coupling_eV": 0.44, "spin_orbit_coupling_included": true, "bare_ionisation_energy_eV": 4.72, "bare_electron_affinity_eV": 4.05}, "film": {"formula": "Te3SeO8", "space_group": "P-1", "lattice_lengths_A": [4.82, 6.884, 11.48], "face": "(001)", "cells_in_the_ending": 1, "outer_planes_before_relaxing": "SeO, O at 0.8 Å, TeO₂ at 1.5 Å, TeO₂ at 2.8 Å", "on_the_relaxed_bare_face": "each element's outermost atom lies at a depth of 0.0 Å for O, 0.2 Å for Se and 1.4 Å for Te", "note": "The lattice lengths are the unstrained crystal's, and the bare levels the strained film's.", "hse06_gap_eV": 3.92, "r2scan_rvv10_gap_without_spin_orbit_coupling_eV": 3.23, "spin_orbit_coupling_included": true, "bare_ionisation_energy_eV": 6.78, "bare_electron_affinity_eV": 2.86}, "fit": "3 cells of Te₃SeO₈(001) on 4 of Ge(110), with [010] along [1-1-2], in 90.5 Å² and 240 atoms; the film is strained by +1.1% and −4.2% in the plane and +0.3% along its normal", "values": {"valence_offset_eV": -3.22, "conduction_offset_eV": 0.03, "work_of_separation_J_per_m2": 0.22, "shortest_distance_across_A": 2.01, "interface_dipole_eV": -1.16, "alignment": "between types I and II, as the two conduction edges are nearly level"}, "standard_errors": {}, "definitions": {"valence_offset_eV": "The film's valence edge less the substrate's.", "conduction_offset_eV": "The film's conduction edge less the substrate's.", "work_of_separation_J_per_m2": "The energy to part the interface into two relaxed slabs, with the film still strained.", "shortest_distance_across_A": "The shortest distance between an atom of the substrate and one of the film.", "interface_dipole_eV": "How far joining raises the film's levels against the substrate's, from where a common vacuum level puts them."}, "search": ["the learned potential PET-MAD, with D3's dispersion, relaxed 32 placings, and has a work of separation of 0.35 J/m² for this one", "Ge ends, before relaxing and in one cell of its face, in Ge₂, Ge₂ at 2.0 Å", "Te₃SeO₈ ends, before relaxing and in one cell of its face, in SeO, O at 0.8 Å, TeO₂ at 1.5 Å, TeO₂ at 2.8 Å", "the far face of Ge, away from the interface, is capped with hydrogen, which the count of atoms includes"], "other_endings": [], "bonding": "shortest distance across 2.01 Å (O–Ge, the film's atom first); contacts within 1.17 times their covalent radii and 0.7 Å of both atoms' shortest: O–Ge 2.2 per nm² at 2.01–2.03 Å", "structure": {"cell_A": [[4.001, 5.658, 0.0], [-12.002, 5.658, 0.0], [0.0, 0.0, 60.48]], "symbols": "Ge Ge Ge Ge Ge Ge Ge Ge Ge Ge Ge Ge Ge Ge Ge Ge Ge Ge Ge Ge Ge Ge H H Ge Ge Ge Ge Ge Ge Ge Ge Ge Ge Ge Ge Ge Ge Ge Ge Ge Ge Ge Ge Ge Ge H H Ge Ge Ge Ge Ge Ge Ge Ge Ge Ge Ge Ge Ge Ge Ge Ge Ge Ge Ge Ge Ge Ge H H Ge Ge Ge Ge Ge Ge Ge Ge Ge Ge Ge Ge Ge Ge Ge Ge Ge Ge Ge Ge Ge Ge H H O Se O Te O O Te O O Te O O O O Te O O Te O O Te O Se O O Se O Te O O Te O O Te O O O O Te O O Te O O Te O Se O O Se O Te O O Te O O Te O O O O Te O O Te O O Te O Se O O Se O Te O O Te O O Te O O O O Te O O Te O O Te O Se O O Se O Te O O Te O O Te O O O O Te O O Te O O Te O Se O O Se O Te O O Te O O Te O O O O Te O O Te O O Te O Se O", "substrate_atoms": 96, "positions_from_the_learned_potential_A": [[-6.0, 9.89, 9.18], [-8.0, 8.51, 9.18], [-8.0, 7.08, 11.15], [-6.0, 5.66, 11.15], [-6.0, 9.9, 13.15], [-8.0, 8.49, 13.15], [-8.0, 7.07, 15.15], [-10.0, 5.66, 15.15], [-6.0, 9.9, 17.15], [-8.0, 8.49, 17.15], [-8.0, 7.07, 19.16], [-6.0, 5.66, 19.16], [-6.0, 9.9, 21.16], [-8.0, 8.49, 21.16], [-8.0, 7.07, 23.16], [-10.0, 5.66, 23.16], [-6.04, 9.92, 25.19], [-8.02, 8.46, 25.17], [-8.02, 7.08, 27.21], [-6.03, 5.56, 27.26], [-6.09, 9.62, 29.07], [-8.05, 8.1, 29.48], [-10.0, 5.14, 7.93], [-7.99, 7.6, 7.94], [-6.0, 4.23, 9.18], [-4.0, 8.51, 9.18], [-4.0, 7.08, 11.15], [-2.0, 5.66, 11.15], [-6.0, 4.25, 13.15], [-4.0, 8.49, 13.15], [-4.0, 7.07, 15.15], [-6.0, 5.66, 15.15], [-6.0, 4.24, 17.15], [-4.0, 8.49, 17.15], [-4.0, 7.07, 19.16], [-2.0, 5.66, 19.16], [-6.0, 4.24, 21.16], [-4.0, 8.49, 21.16], [-4.0, 7.07, 23.16], [-6.0, 5.66, 23.16], [-6.0, 4.24, 25.17], [-4.02, 8.5, 25.14], [-4.01, 7.0, 27.08], [-1.98, 5.65, 27.13], [-6.0, 4.46, 29.55], [-3.83, 8.65, 28.84], [-6.0, 5.14, 7.93], [-3.99, 7.6, 7.94], [2.0, 4.23, 9.18], [0.0, 2.85, 9.18], [0.0, 1.42, 11.15], [-10.0, 5.66, 11.15], [2.0, 4.25, 13.15], [0.0, 2.83, 13.15], [0.0, 1.41, 15.15], [2.0, 5.66, 15.15], [2.0, 4.24, 17.15], [0.0, 2.83, 17.15], [0.0, 1.41, 19.16], [-10.0, 5.66, 19.16], [2.0, 4.24, 21.16], [0.0, 2.83, 21.16], [0.0, 1.41, 23.16], [2.0, 5.66, 23.16], [2.01, 4.25, 25.16], [0.02, 2.8, 25.2], [-0.01, 1.42, 27.26], [-10.01, 5.65, 27.24], [2.15, 4.02, 28.93], [-0.1, 3.1, 29.13], [2.0, 5.14, 7.93], [0.01, 1.94, 7.94], [-2.0, 4.23, 9.18], [-4.0, 2.85, 9.18], [0.0, 7.08, 11.15], [2.0, 5.66, 11.15], [-2.0, 4.25, 13.15], [-4.0, 2.83, 13.15], [0.0, 7.07, 15.15], [-2.0, 5.66, 15.15], [-2.0, 4.24, 17.15], [-4.0, 2.83, 17.15], [0.0, 7.07, 19.16], [2.0, 5.66, 19.16], [-2.0, 4.24, 21.16], [-4.0, 2.83, 21.16], [0.0, 7.07, 23.16], [-2.0, 5.66, 23.16], [-1.97, 4.24, 25.14], [-3.99, 2.84, 25.15], [-0.0, 7.11, 27.18], [1.99, 5.68, 27.18], [-1.98, 4.65, 29.36], [-3.96, 3.27, 28.82], [-2.0, 5.14, 7.93], [-3.99, 1.94, 7.94], [-1.38, 1.86, 52.55], [-1.15, 3.53, 52.3], [0.46, 3.62, 51.73], [2.09, 5.93, 51.16], [0.32, 6.65, 51.13], [-2.05, 3.84, 50.9], [-1.27, 6.57, 49.89], [-1.27, 1.38, 49.71], [1.73, 4.66, 49.6], [-2.01, 2.74, 48.48], [-0.21, 3.41, 48.46], [-0.07, 6.44, 48.27], [-1.82, 1.5, 47.04], [-1.73, 4.58, 46.92], [0.11, 5.15, 46.86], [-3.58, 3.26, 45.75], [-0.67, 6.57, 45.68], [-0.62, 1.34, 45.45], [0.08, 4.14, 44.52], [-2.25, 1.23, 44.25], [-4.02, 1.99, 44.24], [-2.36, 4.25, 43.58], [-0.74, 4.37, 43.04], [-0.52, 6.06, 42.82], [-4.3, 2.92, 41.31], [-1.41, 0.83, 41.08], [-2.46, 4.73, 40.54], [-0.79, 6.99, 39.89], [0.1, 3.98, 39.88], [-2.23, 1.07, 39.6], [-1.53, 3.86, 38.67], [-4.15, 2.41, 38.45], [-1.24, 5.71, 38.38], [1.74, 5.71, 37.27], [-3.09, 4.4, 37.22], [-0.33, 3.71, 37.09], [-4.68, 2.56, 35.78], [-1.92, 1.8, 35.6], [-0.1, 2.41, 35.72], [0.16, 6.24, 34.35], [-0.72, 3.73, 34.3], [-3.49, 2.49, 34.17], [-2.54, 5.3, 33.16], [1.69, 4.4, 32.9], [-0.14, 4.93, 32.94], [-2.51, 1.8, 32.11], [-1.02, 1.12, 31.62], [-0.09, 2.46, 30.93], [-4.05, 5.63, 52.55], [-3.82, 7.3, 52.3], [-2.21, 7.4, 51.73], [-4.58, 4.04, 51.16], [-6.35, 4.76, 51.13], [-4.72, 7.61, 50.9], [-7.94, 4.68, 49.89], [-3.94, 5.15, 49.71], [-4.94, 2.77, 49.6], [-4.68, 6.51, 48.48], [-2.88, 7.18, 48.46], [-6.73, 4.55, 48.27], [-4.48, 5.27, 47.04], [-4.4, 8.36, 46.92], [-6.56, 3.27, 46.86], [-6.24, 7.04, 45.75], [-7.34, 4.69, 45.68], [-3.29, 5.12, 45.45], [-2.59, 7.91, 44.52], [-4.92, 5.0, 44.25], [-6.69, 5.76, 44.24], [-5.03, 8.02, 43.58], [-3.41, 8.15, 43.04], [-7.18, 4.18, 42.82], [-6.97, 6.69, 41.31], [-4.08, 4.61, 41.08], [-5.13, 8.51, 40.54], [-7.46, 5.1, 39.89], [-2.57, 7.75, 39.88], [-4.9, 4.84, 39.6], [-4.19, 7.64, 38.67], [-6.82, 6.18, 38.45], [-7.9, 3.83, 38.38], [-4.93, 3.83, 37.27], [-5.76, 8.18, 37.22], [-2.99, 7.48, 37.09], [-7.44, 6.31, 35.87], [-4.54, 5.6, 35.61], [-2.74, 6.3, 35.62], [-6.56, 4.4, 34.58], [-3.44, 7.67, 34.39], [-6.12, 6.27, 34.34], [-5.23, 9.21, 33.23], [-5.06, 2.45, 32.95], [-2.83, 8.86, 32.97], [-5.15, 5.43, 32.69], [-3.63, 5.56, 31.86], [-3.5, 7.24, 31.57], [-6.72, 9.4, 52.55], [-10.49, 5.42, 52.3], [-8.88, 5.51, 51.73], [-7.24, 7.82, 51.16], [-9.01, 8.53, 51.13], [-11.39, 5.72, 50.9], [1.39, 2.8, 49.89], [-6.6, 8.92, 49.71], [-7.6, 6.54, 49.6], [-7.35, 10.29, 48.48], [-9.54, 5.29, 48.46], [-9.4, 8.33, 48.27], [-7.15, 9.04, 47.04], [-11.06, 6.47, 46.92], [-9.23, 7.04, 46.86], [3.09, 5.15, 45.75], [-10.01, 8.46, 45.68], [-5.95, 8.89, 45.45], [-9.26, 6.02, 44.52], [-7.59, 8.77, 44.25], [2.65, 3.88, 44.24], [0.31, 0.47, 43.58], [-10.07, 6.26, 43.04], [-9.85, 7.95, 42.82], [2.36, 4.8, 41.31], [-6.74, 8.38, 41.08], [0.21, 0.96, 40.54], [1.87, 3.21, 39.89], [-9.24, 5.86, 39.88], [-7.57, 8.61, 39.6], [-10.86, 5.75, 38.67], [2.52, 4.3, 38.45], [-10.57, 7.6, 38.38], [-7.6, 7.6, 37.27], [-0.43, 0.63, 37.22], [-9.66, 5.6, 37.09], [1.92, 4.45, 35.83], [-7.22, 9.3, 35.59], [-5.41, 10.0, 35.68], [-9.27, 8.17, 34.46], [-10.14, 5.75, 34.45], [-8.77, 10.06, 34.27], [-0.14, 1.08, 33.05], [-7.71, 6.24, 32.99], [-9.48, 6.87, 33.03], [-7.8, 9.22, 32.51], [-6.23, 8.87, 31.91], [-5.93, 10.3, 30.92]], "relaxed_positions_A": [[-6.0, 9.89, 9.18], [-8.0, 8.51, 9.18], [-8.0, 7.08, 11.15], [-6.0, 5.66, 11.15], [-6.0, 9.9, 13.15], [-8.0, 8.49, 13.15], [-8.0, 7.07, 15.15], [-10.0, 5.66, 15.15], [-6.0, 9.9, 17.15], [-8.0, 8.49, 17.15], [-8.0, 7.07, 19.16], [-6.0, 5.66, 19.16], [-6.0, 9.9, 21.16], [-8.0, 8.49, 21.16], [-8.0, 7.07, 23.16], [-10.0, 5.66, 23.16], [-6.05, 9.92, 25.18], [-8.03, 8.48, 25.17], [-8.03, 7.17, 27.25], [-6.07, 5.66, 27.2], [-6.19, 9.69, 29.01], [-8.22, 8.31, 29.42], [-10.0, 5.14, 7.93], [-7.99, 7.6, 7.94], [-6.0, 4.23, 9.18], [-4.0, 8.51, 9.18], [-4.0, 7.08, 11.15], [-2.0, 5.66, 11.15], [-6.0, 4.25, 13.15], [-4.0, 8.49, 13.15], [-4.0, 7.07, 15.15], [-6.0, 5.66, 15.15], [-6.0, 4.24, 17.15], [-4.0, 8.49, 17.15], [-4.0, 7.07, 19.16], [-2.0, 5.66, 19.16], [-6.0, 4.24, 21.16], [-4.0, 8.49, 21.16], [-4.0, 7.07, 23.16], [-6.0, 5.66, 23.16], [-6.01, 4.27, 25.18], [-4.03, 8.54, 25.12], [-4.03, 7.06, 27.09], [-2.01, 5.71, 27.11], [-6.01, 4.51, 29.47], [-3.93, 8.76, 28.8], [-6.0, 5.14, 7.93], [-3.99, 7.6, 7.94], [2.0, 4.23, 9.18], [0.0, 2.85, 9.18], [0.0, 1.42, 11.15], [-10.0, 5.66, 11.15], [2.0, 4.25, 13.15], [0.0, 2.83, 13.15], [0.0, 1.41, 15.15], [2.0, 5.66, 15.15], [2.0, 4.24, 17.15], [0.0, 2.83, 17.15], [0.0, 1.41, 19.16], [-10.0, 5.66, 19.16], [2.0, 4.24, 21.16], [0.0, 2.83, 21.16], [0.0, 1.41, 23.16], [2.0, 5.66, 23.16], [1.99, 4.26, 25.18], [0.0, 2.81, 25.2], [-0.08, 1.42, 27.27], [-10.02, 5.73, 27.18], [2.02, 4.48, 29.45], [-0.02, 3.18, 29.04], [2.0, 5.14, 7.93], [0.01, 1.94, 7.94], [-2.0, 4.23, 9.18], [-4.0, 2.85, 9.18], [0.0, 7.08, 11.15], [2.0, 5.66, 11.15], [-2.0, 4.25, 13.15], [-4.0, 2.83, 13.15], [0.0, 7.07, 15.15], [-2.0, 5.66, 15.15], [-2.0, 4.24, 17.15], [-4.0, 2.83, 17.15], [0.0, 7.07, 19.16], [2.0, 5.66, 19.16], [-2.0, 4.24, 21.16], [-4.0, 2.83, 21.16], [0.0, 7.07, 23.16], [-2.0, 5.66, 23.16], [-1.99, 4.25, 25.15], [-4.0, 2.86, 25.14], [0.03, 7.06, 27.14], [1.98, 5.58, 27.25], [-2.03, 4.55, 29.28], [-4.03, 3.25, 28.71], [-2.0, 5.14, 7.93], [-3.99, 1.94, 7.94], [-1.31, 1.79, 52.42], [-1.08, 3.47, 52.18], [0.53, 3.56, 51.61], [2.17, 5.87, 51.04], [0.4, 6.59, 51.01], [-1.98, 3.77, 50.78], [-1.2, 6.5, 49.77], [-1.2, 1.31, 49.59], [1.81, 4.59, 49.48], [-1.94, 2.68, 48.36], [-0.14, 3.35, 48.34], [0.01, 6.38, 48.15], [-1.74, 1.43, 46.92], [-1.65, 4.52, 46.8], [0.18, 5.09, 46.73], [-3.5, 3.2, 45.63], [-0.6, 6.51, 45.56], [-0.55, 1.28, 45.33], [0.15, 4.07, 44.4], [-2.18, 1.16, 44.13], [-3.95, 1.93, 44.12], [-2.29, 4.18, 43.46], [-0.67, 4.31, 42.92], [-0.44, 6.0, 42.7], [-4.23, 2.86, 41.19], [-1.34, 0.77, 40.96], [-2.39, 4.67, 40.42], [-0.72, 6.92, 39.77], [0.17, 3.91, 39.76], [-2.16, 1.01, 39.48], [-1.45, 3.8, 38.55], [-4.08, 2.35, 38.33], [-1.16, 5.65, 38.26], [1.81, 5.65, 37.15], [-3.02, 4.34, 37.09], [-0.25, 3.65, 36.96], [-4.65, 2.51, 35.69], [-1.88, 1.79, 35.52], [-0.07, 2.41, 35.51], [0.22, 6.21, 34.26], [-0.71, 3.8, 34.25], [-3.45, 2.45, 34.05], [-2.46, 5.19, 32.95], [1.72, 4.28, 32.9], [-0.06, 4.92, 32.82], [-2.45, 1.7, 32.2], [-0.87, 1.22, 31.7], [-0.2, 2.63, 30.97], [-3.98, 5.57, 52.42], [-3.75, 7.24, 52.18], [-2.14, 7.33, 51.61], [-4.5, 3.98, 51.04], [-6.27, 4.7, 51.01], [-4.65, 7.54, 50.78], [-7.87, 4.62, 49.77], [-3.86, 5.09, 49.59], [-4.86, 2.71, 49.48], [-4.61, 6.45, 48.36], [-2.8, 7.12, 48.34], [-6.66, 4.49, 48.15], [-4.41, 5.21, 46.92], [-4.32, 8.29, 46.8], [-6.49, 3.2, 46.73], [-6.17, 6.97, 45.63], [-7.27, 4.62, 45.56], [-3.21, 5.05, 45.33], [-2.52, 7.84, 44.4], [-4.85, 4.94, 44.13], [-6.62, 5.7, 44.12], [-4.95, 7.95, 43.46], [-3.33, 8.08, 42.92], [-7.11, 4.11, 42.7], [-6.9, 6.63, 41.19], [-4.0, 4.54, 40.96], [-5.05, 8.44, 40.42], [-7.39, 5.04, 39.77], [-2.49, 7.68, 39.76], [-4.83, 4.78, 39.48], [-4.12, 7.57, 38.55], [-6.74, 6.12, 38.33], [-7.83, 3.76, 38.26], [-4.86, 3.76, 37.15], [-5.69, 8.11, 37.09], [-2.92, 7.42, 36.96], [-7.38, 6.26, 35.76], [-4.51, 5.55, 35.55], [-2.71, 6.23, 35.51], [-6.53, 4.32, 34.48], [-3.41, 7.57, 34.29], [-6.05, 6.18, 34.19], [-5.21, 9.11, 33.13], [-5.03, 2.35, 32.86], [-2.8, 8.78, 32.88], [-5.06, 5.3, 32.67], [-3.56, 5.48, 31.67], [-3.47, 7.18, 31.49], [-6.64, 9.34, 52.42], [-10.41, 5.36, 52.18], [-8.8, 5.45, 51.61], [-7.17, 7.75, 51.04], [-8.94, 8.47, 51.01], [-11.31, 5.66, 50.78], [1.47, 2.73, 49.77], [-6.53, 8.86, 49.59], [-7.53, 6.48, 49.48], [-7.27, 10.22, 48.36], [-9.47, 5.23, 48.34], [-9.33, 8.26, 48.15], [-7.08, 8.98, 46.92], [-10.99, 6.41, 46.8], [-9.15, 6.97, 46.73], [3.16, 5.09, 45.63], [-9.93, 8.39, 45.56], [-5.88, 8.82, 45.33], [-9.19, 5.96, 44.4], [-7.51, 8.71, 44.13], [2.72, 3.81, 44.12], [0.38, 0.41, 43.46], [-10.0, 6.2, 42.92], [-9.78, 7.88, 42.7], [2.44, 4.74, 41.19], [-6.67, 8.31, 40.96], [0.28, 0.9, 40.42], [1.95, 3.15, 39.77], [-9.16, 5.8, 39.76], [-7.49, 8.55, 39.48], [-10.79, 5.69, 38.55], [2.59, 4.23, 38.33], [-10.5, 7.54, 38.26], [-7.52, 7.54, 37.15], [-0.35, 0.57, 37.09], [-9.59, 5.53, 36.96], [1.99, 4.39, 35.73], [-7.18, 9.29, 35.53], [-5.36, 9.96, 35.53], [-9.18, 8.09, 34.41], [-10.06, 5.7, 34.33], [-8.71, 9.97, 34.18], [0.0, 1.33, 33.17], [-7.66, 6.13, 32.9], [-9.39, 6.85, 32.93], [-7.77, 9.04, 32.5], [-6.22, 8.82, 31.76], [-6.03, 10.34, 30.93]], "largest_force_eV_per_A": 0.078}, "notes_on_the_results": {"warnings": ["Alone, the slab of Ge has states deep in its gap, as a face that isn't fully reconstructed does. Its bare levels, the dipole and the work may therefore be far from a real surface's, and so may the line-up where the crystals hardly bond."]}, "run_times": ["structure search with the learned potential PET-MAD and D3 (240 atoms): 801 s on 16 vCPUs (AMD EPYC).", "r²SCAN+rVV10 potentials and edges of a bulk crystal in our DFT code, 2 runs (2 to 24 atoms): 3 to 10 s each on 16 vCPUs (AMD EPYC).", "HSE06 band edges of a bulk crystal in our DFT code, 2 runs (2 to 24 atoms): 4 to 25 s each on 16 vCPUs (AMD EPYC).", "r²SCAN+rVV10 relaxation of a slab in our DFT code (240 atoms): 2,176 s on 60 vCPUs (AMD EPYC).", "r²SCAN+rVV10 single point of a slab in our DFT code (240 atoms): 175 s on 60 vCPUs (AMD EPYC).", "r²SCAN+rVV10 relaxation of a slab in our DFT code, 2 runs (96 to 144 atoms): 144 to 162 s each on 16 vCPUs (AMD EPYC).", "r²SCAN+rVV10 single point of a slab in our DFT code, 2 runs (96 to 144 atoms): 74 to 94 s each on 16 vCPUs (AMD EPYC)."]}